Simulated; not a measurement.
{"property": "energy of slip along a plane", "host": "GaAs", "host_structure": "zinc-blende", "slip": "slip by 1/2[1 -1 0] on (1 1 1), in the glide set", "series": ["The slip by 1/2[1 -1 0] on (1 1 1), in the glide set in zinc-blende crystals", "Slip in zinc-blende GaAs"], "definition": "It's the generalised stacking-fault energy: the excess over the perfect crystal, for each unit of area, as the crystal above a plane slips on that below. Its highest value is the unstable fault energy, and isn't a dislocation's Peierls barrier. On the straight path the atoms and the cell relax only along the normal. Its second half mirrors its first. On the free path they also relax sideways, at right angles to the vector. No atom relaxes along the vector, and the plane keeps its smallest cell, so a lower route may exist.", "method": "r²SCAN, with plane waves and PAW, in a leaning periodic cell of 14 atoms with no vacuum, and one slip plane in its 23 Å. The learned potential PET-MAD mapped 165 shifts, up to 1.4 Å to either side of the straight path. Its lowest route gave the free path's starts. The plane waves faded out smoothly about a cutoff of 390 eV, with Gaussian smearing of 0.05 eV, and energies are taken to zero width. It was relaxed on 7×7×1 k-points, and its energy is on 12×12×1. The DFT code's search for lower electronic states ran on each final structure, and included magnetic ones. HSE06, PBEsol and LDA repeated the highest points as single points on r²SCAN's structures, at 300, 300 and 300 eV. The structures were scaled by 0.999 for PBEsol and 0.989 for LDA, which brings the pure host to that functional's own volume. HSE06 took the coarser mesh, and its energies add r²SCAN's change from that to the finer one. There is no spin–orbit coupling, and no vibration or temperature. Neighbours are listed out to 2.99 Å, or to 1.22 times the nearest one's distance if that is more.", "known_errors": "The energy of slip hasn't been checked against measurements. Cells half as long again moved six curves' tops by 0.3% on average. A search on a wider grid, with about four times the points, found no lower unbroken path for any of 20 curves drawn at random.", "geometry_r2SCAN": {"vector_in_the_printed_cells_ang": [2.004, -3.471, 0.0], "its_length_ang": 4.008, "gap_between_the_atomic_planes_ang": 0.818}, "straight_path": {"highest_energy_mJ_per_m2": {"r2SCAN": 3580, "HSE06": 3698, "PBEsol": 3351, "LDA": 3509}, "agreement": "The methods agree on the sign. They span 347, or 10% of their mean size.", "its_share_of_the_vector": 0.5, "steepest_slope_r2SCAN_GPa": 34.7, "curve_r2SCAN": {"share_of_the_vector": [0.071, 0.143, 0.214, 0.286, 0.357, 0.429, 0.5], "energy_mJ_per_m2": [385, 1297, 2209, 2864, 3288, 3513, 3580], "restoring_stress_GPa": [25.48, 34.66, 27.78, 18.14, 10.64, 4.71, 0.0], "expansion_along_the_normal_ang": [0.07, 0.25, 0.46, 0.68, 0.84, 0.92, 0.96], "gap_on_the_mesh_eV": [0.9, 0.1, 0.0, 0.0, 0.0, 0.0, 0.0], "shortest_distance_across_the_plane_ang": ["As–Ga 2.26", "As–Ga 2.16", "As–Ga 2.13", "As–Ga 2.13", "As–Ga 2.15", "As–Ga 2.16", "As–Ga 2.16"]}, "at_the_highest_point_r2SCAN": {"on_the_coarser_mesh_mJ_per_m2": 3586, "nearest_inequivalent_atoms": [{"element": "As", "height_ang": -4.16, "neighbours_ang": "3 Ga at 2.452, 1 Ga at 2.460", "bader_charge_e": -0.73}, {"element": "Ga", "height_ang": -3.35, "neighbours_ang": "1 As at 2.433, 3 As at 2.452", "bader_charge_e": 0.79}, {"element": "As", "height_ang": -0.91, "neighbours_ang": "1 Ga at 2.163, 1 Ga at 2.433", "bader_charge_e": -0.59}, {"element": "Ga", "height_ang": 0.91, "neighbours_ang": "1 As at 2.163, 1 As at 2.394", "bader_charge_e": 0.51}, {"element": "As", "height_ang": 3.31, "neighbours_ang": "1 Ga at 2.394, 3 Ga at 2.459", "bader_charge_e": -0.72}, {"element": "Ga", "height_ang": 4.14, "neighbours_ang": "1 As at 2.451, 3 As at 2.459", "bader_charge_e": 0.75}], "cell_ang": [[4.008, 0.0, 0.0], [2.004, 3.471, 0.0], [-1.002, -0.578, 23.867]], "atoms_ang": ["Ga 2.004 1.157 0.479", "As 2.004 1.157 2.931", "Ga 4.008 2.314 3.755", "As 4.008 2.314 6.215", "Ga 0.000 0.000 7.025", "As 0.000 0.000 9.458", "Ga 5.010 2.892 11.285", "As 5.010 2.892 13.679", "Ga 1.002 0.578 14.511", "As 1.002 0.578 16.962", "Ga 3.006 1.735 17.797", "As 3.006 1.735 20.245", "Ga 5.010 2.892 21.071", "As 5.010 2.892 23.522"]}}, "free_path": {"highest_energy_mJ_per_m2": {"r2SCAN": 1332, "HSE06": 1341, "PBEsol": 1297, "LDA": 1362}, "agreement": "The methods agree on the sign. They span 65, or 5% of their mean size.", "its_share_of_the_vector": 0.75, "curve_r2SCAN": {"share_of_the_vector": [0.071, 0.143, 0.214, 0.286, 0.357, 0.429, 0.5, 0.571, 0.643, 0.714, 0.75, 0.786, 0.857, 0.929], "energy_mJ_per_m2": [347, 940, 1286, 1296, 968, 392, 52.5, 392, 968, 1296, 1332, 1286, 940, 347], "restoring_stress_GPa": [20.62, 17.67, 6.14, -5.45, -17.08, -20.11, 0.0, 20.11, 17.08, 5.45, -0.37, -6.14, -17.67, -20.62], "expansion_along_the_normal_ang": [0.07, 0.18, 0.25, 0.25, 0.19, 0.09, 0.04, 0.09, 0.19, 0.25, 0.26, 0.25, 0.18, 0.07], "move_to_the_side_ang": [-0.09, -0.31, -0.55, -0.71, -0.9, -1.08, -1.16, -1.08, -0.9, -0.71, -0.64, -0.55, -0.31, -0.09], "gap_on_the_mesh_eV": [0.9, 0.3, 0.1, 0.14, 0.33, 0.84, 1.28, 0.84, 0.33, 0.14, 0.11, 0.1, 0.3, 0.9], "shortest_distance_across_the_plane_ang": ["As–Ga 2.30", "As–Ga 2.27", "As–Ga 2.29", "As–Ga 2.29", "As–Ga 2.28", "As–Ga 2.31", "As–Ga 2.46", "As–Ga 2.31", "As–Ga 2.28", "As–Ga 2.29", "As–Ga 2.31", "As–Ga 2.29", "As–Ga 2.27", "As–Ga 2.30"]}, "at_the_highest_point_r2SCAN": {"on_the_coarser_mesh_mJ_per_m2": 1360, "nearest_inequivalent_atoms": [{"element": "As", "height_ang": -3.81, "neighbours_ang": "2 Ga at 2.450, 2 Ga at 2.456", "bader_charge_e": -0.76}, {"element": "Ga", "height_ang": -2.99, "neighbours_ang": "1 As at 2.420, 1 As at 2.449, 2 As at 2.456", "bader_charge_e": 0.8}, {"element": "As", "height_ang": -0.57, "neighbours_ang": "2 Ga at 2.306, 1 Ga at 2.420", "bader_charge_e": -0.81}, {"element": "Ga", "height_ang": 0.57, "neighbours_ang": "2 As at 2.306, 1 As at 2.425", "bader_charge_e": 0.76}, {"element": "As", "height_ang": 3.0, "neighbours_ang": "1 Ga at 2.425, 3 Ga at 2.455", "bader_charge_e": -0.76}, {"element": "Ga", "height_ang": 3.81, "neighbours_ang": "2 As at 2.450, 2 As at 2.456", "bader_charge_e": 0.78}], "cell_ang": [[4.008, 0.0, 0.0], [2.004, 3.471, 0.0], [0.951, 1.706, 23.162]], "atoms_ang": ["Ga 2.011 1.161 0.388", "As 2.010 1.160 2.838", "Ga 4.014 2.317 3.662", "As 4.003 2.311 6.112", "Ga 1.994 3.465 6.929", "As 1.962 3.447 9.349", "Ga 4.969 1.712 10.490", "As 4.967 1.711 12.915", "Ga 2.961 2.866 13.734", "As 2.965 2.869 16.183", "Ga 4.969 4.026 17.006", "As 4.967 4.025 19.456", "Ga 4.967 1.711 20.278", "As 4.966 1.710 22.728"]}}, "perfect_crystal_r2SCAN": {"space_group": "F-43m (216)", "unstrained_cell_to_which_the_indices_refer": {"a_ang": 5.668, "b_ang": 5.668, "c_ang": 5.668, "alpha": 90.0, "beta": 90.0, "gamma": 90.0}, "bulk_modulus_at_fixed_shape_and_sites_GPa": 72, "unstrained_gap_eV": 0.96, "atoms": [{"element": "Ga", "neighbours_ang": "4 As at 2.454", "bader_charge_e": 0.77}, {"element": "As", "neighbours_ang": "4 Ga at 2.454", "bader_charge_e": -0.77}]}, "run_times": ["r²SCAN relaxation of the perfect crystal, in the DFT code (2 atoms): 9 s on 8 vCPUs (AMD EPYC).", "a search of paths of slip on the learned potential PET-MAD (8 atoms): 44 s on 16 vCPUs (AMD EPYC).", "r²SCAN single points of the perfect crystal, in the DFT code (14 atoms): 31 s on 8 vCPUs (AMD EPYC).", "r²SCAN relaxations and single points along a slip, in the DFT code, 4 runs (14 atoms): 48 to 612 s each on 16 vCPUs (AMD EPYC).", "HSE06 single points on r²SCAN's structures, in the DFT code (14 atoms): 223 s on 16 vCPUs (AMD EPYC).", "PBEsol search for the perfect crystal's volume, in the DFT code (2 atoms): 3 s on 8 vCPUs (AMD EPYC).", "PBEsol single points on r²SCAN's structures, in the DFT code (14 atoms): 61 s on 16 vCPUs (AMD EPYC).", "LDA search for the perfect crystal's volume, in the DFT code (2 atoms): 4 s on 8 vCPUs (AMD EPYC).", "LDA single points on r²SCAN's structures, in the DFT code (14 atoms): 50 s on 16 vCPUs (AMD EPYC)."]}